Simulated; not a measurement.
{"material": "amorphous Si₂₀Te₇₀.₄Se₉.₆", "family": "chalcogenide glasses", "design": {"Ge": 0, "As": 0, "Sb": 0, "Si": 20, "Ga": 0, "chalcogens": {"Te": 88, "Se": 12}}, "nominal_atomic_percent": {"Si": 20, "Te": 70.4, "Se": 9.6}, "method": "One small cell of this glass, which a learned potential quenched from the melt. r²SCAN-D3 in the DFT code relaxed the atoms without spin, in a cell whose volume the potential had set, and HSE06 was run on the result. A gap lies between a cell's highest filled and lowest empty levels at Γ. The gap without tail states leaves about four orbitals per hundred atoms out of each band. The formation energy is from the elements' crystals, with no correction. The quench is many orders of magnitude faster than any real melt's, and the glass has no hydrogen or pores, so a deposited film may be denser or lighter. This composition may crystallise or unmix when it is really melted. In tests r²SCAN-D3 lowered the potential's resting cells by 20 to 75 meV/atom, so the potential's structures are approximate.", "check_against_measurements": "None of these values has been checked against measurements.", "atoms_in_the_cell": {"Se": 8, "Si": 16, "Te": 56}, "shows_crystalline_order": false, "formation_energy_ev_per_atom": -0.004, "r2scan_gap_ev": 0.812, "r2scan_gap_without_tail_states_ev": 1.305, "hse06_gap_ev": 1.137, "hse06_gap_without_tail_states_ev": 1.716, "relaxation": {"converged": true, "steps": 18, "energy_change_ev": -2.717, "largest_force_left_ev_per_angstrom": 0.064}, "structure_from_the_learned_potential": {"cubic_cell_side_angstrom": 14.282, "positions_angstrom": {"Se": [[12.504, 12.927, 9.246], [0.205, 7.177, 8.165], [5.547, 7.677, 0.065], [11.13, 8.016, 6.824], [12.013, 9.058, 10.274], [13.888, 6.007, 4.905], [11.591, 5.376, 9.582], [14.21, 9.707, 5.471]], "Si": [[8.286, 3.257, 6.393], [13.34, 7.755, 6.298], [10.101, 8.338, 1.205], [0.654, 5.359, 6.846], [2.913, 5.525, 12.034], [8.551, 1.711, 9.893], [3.444, 11.627, 8.692], [10.668, 9.027, 12.11], [10.131, 11.105, 12.972], [6.68, 6.757, 1.835], [0.291, 13.262, 10.213], [10.897, 7.481, 9.044], [12.979, 9.862, 3.537], [3.47, 7.584, 1.011], [1.99, 2.503, 11.203], [11.17, 13.51, 11.028]], "Te": [[3.182, 1.698, 2.546], [4.038, 7.249, 8.338], [12.173, 12.237, 3.24], [12.063, 12.702, 13.277], [3.5, 1.628, 9.471], [8.362, 7.974, 11.874], [7.918, 3.916, 8.828], [0.249, 9.26, 1.629], [3.261, 3.309, 13.248], [3.752, 12.797, 4.9], [6.025, 0.251, 7.391], [12.099, 8.107, 13.961], [6.757, 1.178, 11.621], [12.842, 3.844, 13.45], [9.005, 5.284, 5.066], [7.601, 3.186, 13.343], [1.667, 12.904, 0.484], [5.5, 12.152, 2.832], [11.226, 3.253, 3.279], [8.919, 6.087, 0.87], [8.799, 14.192, 8.031], [6.098, 2.347, 5.501], [12.999, 4.818, 1.704], [3.076, 5.761, 2.705], [1.844, 13.602, 8.196], [6.895, 8.57, 3.59], [2.291, 9.729, 9.862], [10.989, 8.266, 3.568], [4.167, 10.568, 6.499], [11.199, 12.203, 5.805], [8.988, 12.22, 11.021], [10.815, 1.738, 11.015], [6.944, 6.942, 5.85], [0.087, 0.964, 11.793], [10.54, 1.319, 1.448], [0.936, 11.299, 11.672], [7.808, 1.66, 1.389], [0.67, 0.766, 1.887], [10.108, 1.593, 5.967], [2.939, 9.705, 2.311], [7.849, 13.306, 3.707], [4.988, 11.595, 12.585], [8.403, 7.862, 9.131], [5.466, 12.452, 9.968], [1.072, 4.74, 10.485], [13.852, 3.217, 7.675], [8.8, 10.492, 0.771], [3.963, 13.954, 13.596], [1.827, 7.37, 13.377], [4.978, 6.16, 10.721], [5.581, 4.607, 2.596], [2.608, 2.14, 5.234], [8.64, 11.284, 5.432], [3.17, 5.028, 6.778], [14.105, 1.906, 5.246], [10.797, 5.232, 12.058]]}}, "structure_relaxed_by_dft": {"cubic_cell_side_angstrom": 14.282, "positions_angstrom": {"Se": [[12.55, 12.958, 9.533], [0.33, 7.085, 8.184], [5.607, 7.649, 0.095], [11.252, 8.002, 6.769], [11.823, 9.498, 10.075], [13.887, 5.645, 5.099], [11.544, 5.652, 9.703], [0.184, 9.358, 5.274]], "Si": [[8.526, 3.137, 6.199], [13.466, 7.547, 6.294], [10.295, 8.265, 1.088], [0.84, 5.162, 7.003], [3.155, 5.479, 12.044], [8.252, 1.655, 9.683], [3.089, 11.502, 8.76], [10.696, 9.332, 12.029], [10.179, 11.312, 13.108], [6.708, 6.677, 1.855], [0.26, 13.318, 10.603], [10.858, 7.695, 9.0], [13.218, 9.707, 3.383], [3.486, 7.642, 0.976], [2.172, 2.462, 11.417], [11.046, 13.659, 11.18]], "Te": [[3.199, 1.444, 3.196], [4.148, 7.18, 8.506], [12.567, 12.126, 3.304], [11.961, 13.056, 13.495], [3.756, 1.217, 9.839], [8.306, 8.48, 11.739], [7.952, 3.871, 8.562], [0.274, 9.586, 1.205], [3.402, 3.347, 13.437], [3.539, 12.943, 4.73], [5.875, 0.027, 6.98], [12.141, 8.075, 13.693], [6.406, 1.462, 11.478], [12.0, 3.611, 13.041], [9.188, 5.167, 4.907], [7.505, 3.502, 13.015], [1.768, 12.982, 0.743], [5.641, 12.159, 3.074], [11.432, 2.99, 2.996], [9.015, 6.033, 0.972], [8.294, 13.95, 8.168], [6.319, 2.214, 5.236], [13.066, 4.521, 1.08], [3.195, 6.065, 2.92], [1.75, 13.771, 8.538], [6.793, 8.427, 3.655], [1.334, 9.965, 9.633], [11.306, 8.036, 3.364], [3.909, 10.671, 6.554], [11.464, 12.172, 5.817], [8.833, 12.437, 11.299], [10.649, 1.767, 10.49], [7.185, 6.828, 5.888], [0.068, 1.146, 11.962], [10.072, 1.285, 1.374], [1.113, 11.404, 11.967], [7.516, 2.292, 1.227], [1.056, 1.248, 1.403], [10.384, 1.522, 5.795], [2.937, 9.847, 2.088], [7.995, 13.102, 3.955], [5.105, 11.504, 12.758], [8.354, 8.101, 8.969], [5.275, 11.688, 9.979], [1.208, 4.663, 10.64], [14.118, 3.029, 8.046], [8.951, 10.407, 0.855], [4.186, 13.836, 13.806], [1.994, 7.381, 13.232], [5.241, 5.941, 10.702], [5.461, 4.556, 2.471], [2.126, 2.253, 5.621], [9.037, 11.011, 5.528], [3.373, 5.044, 6.86], [13.395, 2.025, 5.561], [10.244, 5.466, 11.96]]}}, "run_times": ["a learned potential's quench at 0.5 K/ps in LAMMPS, 4 melts to a run, 4 runs (399 to 401 atoms): 4,452 to 5,211 s each on 4 vCPUs (AMD EPYC).", "a learned potential's quench of 6 small cells in LAMMPS (81 atoms): 206 s on 4 vCPUs (AMD EPYC).", "r²SCAN-D3 relaxation, 6 runs (78 to 81 atoms): 217 to 892 s each on 16 vCPUs (AMD EPYC, Intel Xeon).", "r²SCAN-D3 single point, 6 runs (78 to 81 atoms): 12 to 25 s each on 16 vCPUs (AMD EPYC, Intel Xeon).", "HSE06 single point, 6 runs (78 to 81 atoms): 24 to 75 s each on 16 vCPUs (AMD EPYC, Intel Xeon)."]}